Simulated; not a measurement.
{"formula": "MgNi6Sn6", "space_group": "P6/mmm", "property": "plasma frequency and Fermi velocity", "method": {"name": "r²SCAN", "program": "The DFT code and BoltzTraP2 26.3.1", "known_error": "In our tests on 28 metals, its plasma frequencies missed the measured ones by 13% in the median and were mostly too high, most of all in the magnets Fe and FeSn, at 1.7 and 2.6 times the measured."}, "notes": ["BoltzTraP2 interpolated the bands from 549 irreducible k-points. The sums over the Fermi surface are at 300 K, without spin–orbit coupling. The plasma frequency is Drude's, unscreened. All electrons are taken to have one mean free path λ, which isn't calculated. Correlations that make electrons heavier are left out."], "structure": {"cell": {"a": 5.343, "c": 8.522}, "sites": [["Mg", "1a", 0, 0, 0], ["Ni", "6i", 0.5, 0, 0.2491], ["Sn", "2c", "1/3", "2/3", 0], ["Sn", "2d", "1/3", "2/3", 0.5], ["Sn", "2e", 0, 0, 0.3297]], "relaxed_in": "r²SCAN", "starting_structure": "a guess, made by putting other elements into a known structure and scaling its cell"}, "values": {"plasma_frequency_eV": 3.69, "rms_fermi_velocity_1e5_m_per_s": 3.9, "resistivity_times_mean_free_path_1e-16_ohm_m2": 16.0, "lowest_plasma_frequency_eV": 3.04, "highest_plasma_frequency_eV": 4.72, "resistivity_times_mean_free_path_along_best_axis_1e-16_ohm_m2": 11.1, "resistivity_times_mean_free_path_along_worst_axis_1e-16_ohm_m2": 20.6}, "ground_state": {"method": "r²SCAN", "program": "dft", "energy_above_hull_meV_per_atom": 91, "magnetic_order": "none"}, "notes_on_the_results": {"notes": ["The plasma frequency is 3.04 eV in the ab plane and 4.72 along c, with a root mean square of 3.69. On their own k-mesh, these sums have 0.56 states per eV and atom at the Fermi level.", "The resistivity times λ is 20.6 × 10⁻¹⁶ Ω m² in the ab plane and 11.1 along c, with a harmonic mean of 16.0."]}, "run_times": {"this_property": ["r²SCAN single point with band energies (13 atoms, 320 k-points, bands at 48 k-points): 33 s on 4 vCPUs (Intel Xeon).", "r²SCAN single point with band energies, 6 runs (13 atoms, 320 k-points): from 14 s (bands at 95 k-points) to 41 s (bands at 549 k-points) on 16 vCPUs (Intel Xeon), summing to 2.8 min.", "BoltzTraP2, band interpolation and Boltzmann transport, 4 runs (13 atoms, 8 bands): from 6 s (95 irreducible k-points) to 8 s (198 irreducible k-points) on 4 vCPUs (AMD EPYC), summing to 28 s.", "Together these used 48 vCPU-minutes."]}}